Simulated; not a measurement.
{"capacitor": "A film of tetragonal (P4mm) BaTiO₃ (001), 17 cation planes thick, ending in BaO, at the polar bulk's lattice, between IrO₂-ended SrIrO₃(001) electrodes", "model": "It's a periodic stack at 0 K, which starts as one domain with abrupt, coherent interfaces, though the search may move their outermost anions. One slab of the electrode joins the film's top to the next image's bottom, which shorts the capacitor. The cell's area is 15.7 Å², each plane has 1 of the film's cations, and the electrodes are strained onto it. All but three planes at each face of the film move sideways as one, so in its middle the octahedra can't tilt, nor the film polarise in its plane. Each electrode is centred on the fourfold axis of a simple perovskite's cell, and the stack is held to whatever symmetry it has.", "method": "Plane-wave PAW DFT in VASP 6.6.1 at 520 eV, with 6 irreducible k-points, Gaussian smearing of 0.15 eV and no spin. For each face the learned potential PET-MAD proposed structures, from the registries that keep a simple perovskite's fourfold axis, at one orientation of the electrode. The whole stack's atoms and its third cell vector were then relaxed in r²SCAN+rVV10, with PET-MAD proposing the steps. Every other method is a single point on that structure. A barrier is the distance from the Fermi level to the film's band edge, extrapolated to its outermost cations along the straight line of the electrostatic potential at its middle's atoms, whose slope is the field. In a polar (001) fluorite that line is fitted with a tail from each face, which falls to 31% a plane, so its field is the one that the middle would have without the faces' distortions. r²SCAN+rVV10's edges are those of a crystal that repeats the film's middle, on a Γ-centred mesh and without spin–orbit coupling. Each other method's edges are those, moved by its difference from r²SCAN+rVV10 in the bulk. r²SCAN+rVV10, PBEsol, LDA and RPBE, whose gaps are too small, are each self-consistent in the whole stack, as is TASK, whose gap is wider. The values with HSE06's edges keep r²SCAN+rVV10's potential and Fermi level in the stack. Here HSE06 is also self-consistent in the whole stack, electrode included, on a coarser mesh of 3 irreducible k-points, of 4×4, with its exact exchange on 2×2. Its difference from r²SCAN+rVV10 on that mesh is added to r²SCAN+rVV10's values on the usual one. A hybrid isn't reliable in metals, so neither HSE06 value is a reference for the other.", "known_errors": "These ideal interfaces miss our marks against measured ones, which are rough, oxidised and full of defects. Our 52 barriers with HSE06's edges are a mean of 0.6 eV (28%) off, counting three that we couldn't calculate as wholly wrong, and their changes between electrodes 0.47 eV (94%), with 71% of signs right. In GaN the Fermi level always came out too near the valence band, by up to 1.2 eV. In our own tests, HSE06 in the whole stack differed from its edges alone by a mean of 0.15 eV, and by up to 0.7 (25%). An electrode twice as thick moved two stacks' barriers by up to 0.07 eV (3%), and Quantum ESPRESSO matched VASP's PBEsol barriers to a mean of 0.01 eV (under 1%). Faces of nearly the same energy can have very different barriers, and the search can miss a lower one. Between HfO₂, Hf₀.₅Zr₀.₅O₂ and ZrO₂ on one electrode, beyond the usual shift between those films, 30% of the barriers differed by over 0.25 eV (14% of their mean), and the worst by 2.5 eV, which can reverse the change on switching. So such a difference may come from the face that was found, and not from the film or electrode.", "numerical_checks": "The relaxation took 5 DFT points, and left a largest force of 0.018 eV/Å. A single point with spin ended with moments of up to 0.68 µB, on Ir, and an energy 0.125 eV a cell lower. A finer k-mesh moves PBEsol's barriers by up to 0.003 eV (0.2% of its gap), and the voltage across the film from -0.700 to -0.705 V (by 1%). Spin moves r²SCAN+rVV10's barriers by up to 0.092 eV (4.1% of its gap), and the voltage across the film from -0.790 to -0.725 V (by 8%).", "doubts": ["Some of these results are doubtful; see the notes after them."], "the_film's_bulk": {"lattice": "stress-free", "atoms_in_its_cell": 5, "that_cell's_r²SCAN+rVV10_edges_A": [3.965, 3.965, 4.061], "angles_deg": [90.0, 90.0, 90.0], "gaps_eV": {"r²SCAN+rVV10": 2.23, "PBEsol": 1.83, "LDA": 1.78, "RPBE": 1.91, "TASK": 2.62, "HSE06": 3.33}, "the_polar_phase's_r²SCAN+rVV10_polarisation_across_the_film_uC_per_cm2": 34.4, "its_PBEsol_optical_permittivity": 5.65}, "the_electrodes": {"crystal": "cubic perovskite SrIrO₃", "face": "IrO₂-ended SrIrO₃(001)", "r²SCAN+rVV10_bulk_a_b_c_A": [3.96, 3.96, 3.96], "principal_strains_to_fit_the_film_percent": [0.1, 0.1], "atomic_planes": 7, "atoms_in_its_first_plane": {"Ir": 1, "O": 2}}, "outcome_polarised_upwards": "It stays polar, with 54% of the bulk's polarisation across its middle.", "barriers_at_the_bottom_and_top_eV": {"HSE06's edges on r²SCAN+rVV10's line-up": {"for_electrons": [1.37, 0.58], "for_holes": [1.93, 2.72]}, "r²SCAN+rVV10": {"for_electrons": [0.98, 0.19], "for_holes": [1.22, 2.01]}, "PBEsol": {"for_electrons": [0.67, -0.03], "for_holes": [1.13, 1.83]}, "LDA": {"for_electrons": [0.63, -0.06], "for_holes": [1.12, 1.82]}, "RPBE": {"for_electrons": [0.74, 0.01], "for_holes": [1.14, 1.87]}, "TASK": {"for_electrons": [1.22, 0.32], "for_holes": [1.38, 2.28]}, "HSE06 in the whole stack": {"for_electrons": [1.78, 1.05], "for_holes": [1.52, 2.26]}}, "upward_field_in_the_film_MV_per_cm": {"r²SCAN+rVV10": -2.5, "PBEsol": -2.2, "LDA": -2.2, "RPBE": -2.3, "TASK": -2.8, "HSE06 in the whole stack": -2.3}, "barriers_on_the_coarser_mesh_eV": {"r²SCAN+rVV10": {"for_electrons": [1.0, 0.21], "for_holes": [1.2, 1.99]}, "HSE06": {"for_electrons": [1.8, 1.07], "for_holes": [1.51, 2.24]}}, "notes_on_the_results": {"doubts": ["In this stack, in r²SCAN+rVV10 a band edge at a face is within 0.3 eV of the Fermi level or past it, so carriers may spill into the film and screen it more than they would with the true gap.", "The whole stack's exact exchange is on a halved mesh. "]}, "run_times": ["r²SCAN+rVV10 relaxation of the film's bulk crystal in VASP (5 atoms): 494 s on 32 vCPUs (AMD EPYC).", "r²SCAN+rVV10, PBEsol, LDA, RPBE, TASK band edges of the film's bulk crystal in VASP (5 atoms): 51 s on 32 vCPUs (AMD EPYC).", "HSE06 band edges of the film's bulk crystal in VASP (5 atoms): 881 s on 32 vCPUs (AMD EPYC).", "r²SCAN+rVV10 Berry phases and PBEsol optical permittivity of the film's bulk crystal in VASP (5 atoms): 1,003 s on 32 vCPUs (AMD EPYC).", "r²SCAN+rVV10 relaxation of an electrode's bulk crystal in VASP (5 atoms): 329 s on 16 vCPUs (AMD EPYC).", "search for an interface's structure with the learned potential PET-MAD, 2 runs (35 atoms): 55 to 56 s each on 8 vCPUs (AMD EPYC).", "first relaxation of a capacitor with the learned potential PET-MAD (60 atoms): 15 s on 8 vCPUs (AMD EPYC).", "r²SCAN+rVV10 relaxation of a capacitor in VASP, with steps from PET-MAD (60 atoms): 1,285 s on 32 vCPUs (Intel Xeon).", "r²SCAN+rVV10 single point of a capacitor in VASP, with Bader charges by critic2 (60 atoms): 351 s on 32 vCPUs (Intel Xeon).", "PBEsol, LDA, RPBE single points of a capacitor in VASP (60 atoms): 368 s on 32 vCPUs (AMD EPYC).", "PBEsol single point of a capacitor in VASP (60 atoms): 342 s on 32 vCPUs (AMD EPYC).", "r²SCAN+rVV10 single point of a capacitor with spin in VASP (60 atoms): 931 s on 32 vCPUs (Intel Xeon).", "TASK single point of a capacitor in VASP (60 atoms): 500 s on 32 vCPUs (AMD EPYC).", "r²SCAN+rVV10 band edges and Berry phase of a crystal that repeats the film's middle in VASP (5 atoms): 89 s on 32 vCPUs (Intel Xeon).", "HSE06 single point of a capacitor in VASP, with no result as it passed its time limit: 43,204 s on 32 vCPUs (Intel Xeon).", "r²SCAN+rVV10, HSE06 single points of a capacitor in VASP (60 atoms): 23,360 s on 32 vCPUs (AMD EPYC)."]}